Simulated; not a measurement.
{"formula": "Sc9Mg5Ni4", "space_group": "P4/mmm", "property": "orbital make-up of the electronic states", "method": {"name": "r²SCAN, with Löwdin's projections of the states", "program": "our DFT code", "known_error": "In our tests on 61 crystals, our DFT code and VASP agreed within 0.05 eV on a centre and 1 point on a share nine times in ten, but another choice of orbitals often changes a share by 10 to 60% of itself, and typically moves a centre by 0.1 eV, or by 0.3 for an early metal's d and 0.7 for a metal's p."}, "notes": ["Our DFT code projects the states on free atoms' orbitals, made orthogonal by Löwdin's method, and our own script averages over energy, so counts and shares are approximate.", "A shell's centre is the mean energy of the middle 80% of its filled states, over all its element's atoms, and its marks are the means around their 10% and 90% points. Its count includes its share of the bonds, so a formally empty shell has one too.", "Energies are from the Fermi level, and states are counted down to −12 eV, or −17 for Sc 3d. A shell may have gaps between its marks, so its centre is a mean and needn't be a level. Weight in a distant band can pull a mark far out, and the centre too.", "Densities of states are of both spins, and are converged to about 5%, except beside narrow peaks and in dips. Those at the Fermi level are averaged over about 0.1 eV, so beside a steep edge they take in its tail.", "The rest of the states lies in shells that aren't named, such as most elements' outer s, or in no orbital, as between the atoms. Most metals' empty p shells aren't projected on, so their neighbours' counts and shares take in part of that weight.", "The d shell of Sc is wide enough to take in part of the neighbours' states, so its weight in the filled states and at the Fermi level can be too high."], "values": {"filled_shells": {"Sc 3d": {"electrons_per_atom": 2.0, "centre_eV": -1.49, "lower_mark_eV": -3.1, "upper_mark_eV": -0.2}, "Ni 3d": {"electrons_per_atom": 8.9, "centre_eV": -2.17, "lower_mark_eV": -2.7, "upper_mark_eV": -1.4}}, "states_at_the_fermi_level_per_eV_per_atom": 0.76, "mean_states_per_eV_per_atom_in_ranges_from_the_fermi_level": {"−1.5 to 0 eV": 0.71, "−0.3 to 0 eV": 0.79, "0 to 0.3 eV": 0.88, "0 to 1.5 eV": 0.94}, "shares_at_the_fermi_level_percent": {"Sc 3d": 63, "Ni 3d": 7, "the rest": 30}, "states_at_the_fermi_level_per_eV_per_atom_of_its_element": {"Sc 3d": 0.97, "Ni 3d": 0.22}}, "structure": {"cell": {"a": 10.369, "c": 3.372}, "sites": [["Sc", "1a", 0, 0, 0], ["Sc", "4k", 0.3202, 0.3202, 0.5], ["Sc", "4m", 0.2678, 0, 0.5], ["Mg", "1c", 0.5, 0.5, 0], ["Mg", "4n", 0.1442, 0.5, 0], ["Ni", "4j", 0.19, 0.19, 0]], "relaxed_in": "r²SCAN", "starting_structure": "a guess, made by putting other elements into another crystal's structure, and relaxing or resizing it with learned potentials"}, "ground_state": {"method": "r²SCAN", "program": "our DFT code", "energy_above_hull_meV_per_atom": 0, "magnetic_order": "none"}, "notes_on_the_results": {"notes": ["Within 1.5 eV of the Fermi level the density of states, per eV and atom and averaged over about 0.1 eV, is highest (1.24) at +1.25 eV. Within 1.5 eV of the Fermi level it is lowest (0.54) at −1.45 eV."]}, "run_times": {"this_property": ["Our DFT code, r²SCAN single point with density of states (18 atoms, 176 k-points, 931-point k-mesh for the density of states): 44 s on 16 vCPUs (AMD EPYC)."]}}